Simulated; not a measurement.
{"formula": "MgAu5Al", "space_group": "P4/mmm", "property": "Bader charges", "method": {"name": "r²SCAN, with Bader's analysis of the density", "program": "our DFT code", "known_error": "In our tests on over 100 crystals, our DFT code's and VASP's mean charges of an element differed by 0.01 e in the median, and by about 0.3 e at most, in perchlorates, where our DFT code's match a calculation with all the electrons."}, "notes": ["Sites are numbered by element in the order of the structure's list, and are given only where an element's atoms differ by 0.05 e or more.", "A Bader charge is not an oxidation state: in a salt it's usually smaller, and in an alloy it also counts how the atoms share the space.", "Our own script averages the atoms' charges, and gives any maximum of the density on a bond between two like atoms of a non-metal or metalloid to those atoms.", "Electrons between the atoms, as in an electride, count as an atom's unless the density has a maximum there.", "The values leave out spin–orbit coupling."], "structure": {"cell": {"a": 4.235, "c": 6.945}, "sites": [["Mg", "1a", 0, 0, 0], ["Au", "1c", 0.5, 0.5, 0], ["Au", "4i", 0, 0.5, 0.2847], ["Al", "1d", 0.5, 0.5, 0.5]], "relaxed_in": "r²SCAN", "starting_structure": "a guess, made by putting other elements into another crystal's structure, and relaxing or resizing it with learned potentials"}, "values": {"mean_charges_e": {"Mg": 1.65, "Au": -0.75, "Al": 2.11}, "charges_of_unlike_sites_e": {"Au1": -0.49, "Au2": -0.82}, "mean_basin_volumes_Å3": {"Mg": 5.7, "Au": 22.7, "Al": 5.3}}, "ground_state": {"method": "r²SCAN", "program": "our DFT code", "energy_above_hull_meV_per_atom": 5, "magnetic_order": "none"}, "run_times": {"this_property": ["Our DFT code, r²SCAN single point with Bader charges (7 atoms, 640 k-points): 17 s on 4 vCPUs (AMD EPYC)."]}}